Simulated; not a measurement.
{"material": "Fm-3m HfN(100) on P6₃/mmc BN(0001)", "family": "metals on semiconductors and insulators", "design": {"substrate": "BN", "film": "HfN", "fit": 1}, "method": "One abrupt interface between two stoichiometric slabs in vacuum, at 0 K, with the film strained to the substrate. Indices are on the axes of each space group's standard setting. Each crystal was relaxed beforehand in r²SCAN+rVV10 in VASP. The learned potential PET-MAD ranked its faces and endings, and with D3 chose the arrangement, and but for magnetic metals and some other magnets set the film's thinning and inner displacements and each slab's far face, which DFT holds as they are. r²SCAN+rVV10 in our DFT code (PAW, 480 eV, dipole correction) relaxed up to 6 Å on each side of the interface, and the same atoms of each slab alone, for up to three pairs of endings. The values are those of the pair with the highest work of separation less the cost of its two cuts, which is the potential's less what the bare slabs gain in DFT. Band edges are those of the unstrained bulk crystals in HSE06, plus any spin–orbit shift from r²SCAN in VASP, lined up by the atoms' potentials in each slab's middle, and followed to the interface along any field there.", "check_against_measurements": {"summary": "The barriers were compared with published measurements on 249 pairs, whatever face was measured and with a pair's two barriers related by its measured gap, and were 0.45 eV off for electrons and 0.53 for holes (root mean square), with the largest misses on wide gaps. Their differences between two substrates under one metal beat predicting none, though for electrons only narrowly without the gaps of over 5 eV, but those between two metals on one substrate didn't: they were 0.44 eV off against 0.38, though 70% of those measured at 0.2 eV or more had the right sign. The works were compared with those of 62 pairs, mostly from liquid drops on ceramics or glass and then raised by 28% (the median by which the solid metals' calculated surface energies exceed their liquids' measured surface tensions), and were 0.76 J/m² too high on average, most of all on nitrides, SiC and diamond, and their differences were worse than predicting none (1.04 against 0.54 J/m²). The dipole is unchecked. Where two metals' barriers were calculated to differ by 0.65 eV or more, the measured difference was typically a third of that, so a ranking of metals is the calculation's, and may not hold in real contacts. The 25 electron barriers that were calculated at 0.6 eV or less, with 1.5 eV or more for holes, were 0.5 eV too low on average. About a fifth of the library was added after this comparison: most of its magnets, ordered alloys and semimetals, every crystal of over 24 atoms, and those with Pr, Nd or a noble gas. Eleven electron barriers with those metals, seven of them Cr's, were then 0.77 eV off, or 0.43 without Cr on BN, which was 2.2 eV too low. Three more were stopped unfinished.", "properties": {"electron barrier": {"bar": "missed, with an error in a change of substrate of 0.63 eV, against a bar of 0.40 and 1.31 for predicting no change", "least_change_taken_as_resolved": "0.65 eV"}, "hole barrier": {"bar": "missed, with an error in a change of substrate of 0.80 eV, against a bar of 0.40 and 1.71 for predicting no change", "least_change_taken_as_resolved": "0.8 eV"}}, "failed": {"a barrier's change between two metals on one substrate": "an error of 0.44 eV, against a bar of 0.40 and 0.38 for predicting no change", "work of separation": "an error in a change of 1.04 J/m², against a bar of 0.45 and 0.54 for predicting no change"}}, "known_limit": "Against measurements of liquid metals on crystals with a gap, this method's works of separation did worse than predicting no change. They are those of ideal, clean faces, and can be many times the measured ones, above all on diamond, SiC and nitrides.", "warnings": ["Nothing tests how far the two crystals would react in time, or whether this interface could be grown. Other faces, endings or oxygen contents can give very different values."], "substrate": {"formula": "BN", "space_group": "P6_3/mmc", "lattice_lengths_A": [2.502, 2.502, 6.471], "face": "(0001)", "cells_in_the_ending": 1, "outer_planes_before_relaxing": "BN, BN at 3.2 Å", "on_the_relaxed_bare_face": "each element's outermost atom lies at a depth of 0.0 Å for N and 0.0 Å for B", "hse06_gap_eV": 5.52, "r2scan_rvv10_gap_without_spin_orbit_coupling_eV": 4.72, "spin_orbit_coupling_included": false, "bare_ionisation_energy_eV": 6.64, "bare_electron_affinity_eV": 1.13}, "film": {"formula": "HfN", "space_group": "Fm-3m", "lattice_lengths_A": [4.514, 4.514, 4.514], "face": "(100)", "cells_in_the_ending": 1, "outer_planes_before_relaxing": "HfN, HfN at 2.3 Å", "on_the_relaxed_bare_face": "each element's outermost atom lies at a depth of 0.0 Å for N and 0.2 Å for Hf", "note": "The lattice lengths are the unstrained crystal's, and the bare levels the strained film's.", "bare_work_function_eV": 2.34}, "fit": "5 cells of HfN(100) on 9 of BN(0001), with [001] along [1-100], in 48.8 Å² and 168 atoms; the film is strained by −0.2% and −4.0% in the plane and +0.9% along its normal", "values": {"electron_barrier_eV": 0.73, "hole_barrier_eV": 4.78, "work_of_separation_J_per_m2": 0.54, "shortest_distance_across_A": 2.82, "interface_dipole_eV": 0.48}, "standard_errors": {}, "definitions": {"electron_barrier_eV": "The substrate's conduction edge less the Fermi level.", "hole_barrier_eV": "The Fermi level less the substrate's valence edge.", "work_of_separation_J_per_m2": "The energy to part the interface into two relaxed slabs, with the film still strained.", "shortest_distance_across_A": "The shortest distance between an atom of the substrate and one of the film.", "interface_dipole_eV": "How far joining raises the film's levels against the substrate's, from where a common vacuum level puts them."}, "search": ["the learned potential PET-MAD, with D3's dispersion, relaxed 32 placings, and has a work of separation of 0.30 J/m² for this one", "BN ends, before relaxing and in one cell of its face, in BN, BN at 3.2 Å", "HfN ends, before relaxing and in one cell of its face, in HfN, HfN at 2.3 Å"], "other_endings": [], "bonding": "shortest distance across 2.82 Å (Hf–N, the film's atom first); contacts within 1.17 times their covalent radii and 0.7 Å of both atoms' shortest: Hf–N 4.1 per nm² at 2.82 Å", "structure": {"cell_A": [[0.0, 4.334, 0.0], [-11.26, -2.167, 0.0], [0.0, 0.0, 44.8]], "symbols": "B N B N B N B N B N B N B N B N B N B N B N B N B N B N B N B N B N B N B N B N B N B N B N B N B N B N B N B N B N B N B N B N B N B N B N B N B N B N B N B N B N B N B N B N B N B N B N B N B N B N B N B N B N B N Hf N Hf N Hf N Hf N Hf N Hf N Hf N Hf N Hf N Hf N Hf N Hf N Hf N Hf N Hf N Hf N Hf N Hf N Hf N Hf N Hf N Hf N Hf N Hf N Hf N Hf N Hf N Hf N Hf N Hf N", "substrate_atoms": 108, "positions_from_the_learned_potential_A": [[-9.99, 1.44, 6.73], [-8.74, 0.72, 6.73], [-8.77, 0.71, 10.05], [-10.02, 1.44, 10.05], [-10.01, 1.44, 13.42], [-8.76, 0.72, 13.42], [-8.76, 0.72, 16.66], [-10.01, 1.44, 16.66], [-10.0, 1.46, 20.0], [-8.75, 0.74, 20.0], [-8.75, 0.75, 23.29], [-10.01, 1.47, 23.37], [-7.49, 1.44, 6.73], [-6.24, 0.72, 6.73], [-6.27, 0.71, 10.05], [-7.52, 1.44, 10.05], [-7.51, 1.44, 13.42], [-6.26, 0.72, 13.42], [-6.26, 0.72, 16.66], [-7.51, 1.44, 16.66], [-7.5, 1.46, 19.99], [-6.25, 0.74, 20.0], [-6.25, 0.74, 23.2], [-7.5, 1.47, 23.21], [-8.74, -0.72, 6.73], [-7.49, 2.89, 6.73], [-7.52, 2.88, 10.05], [-8.77, -0.73, 10.05], [-8.76, -0.72, 13.42], [-7.51, -1.44, 13.42], [-7.51, -1.44, 16.66], [-8.76, -0.72, 16.66], [-8.75, -0.71, 20.0], [-7.5, -1.43, 20.0], [-7.5, -1.43, 23.22], [-8.75, -0.7, 23.32], [-4.99, 1.44, 6.73], [-3.74, 0.72, 6.73], [-3.76, 0.71, 10.05], [-5.01, 1.44, 10.05], [-5.0, 1.44, 13.42], [-3.75, 0.72, 13.42], [-3.75, 0.72, 16.66], [-5.0, 1.44, 16.66], [-5.0, 1.46, 19.99], [-3.75, 0.74, 19.99], [-3.75, 0.75, 23.27], [-5.0, 1.46, 23.27], [-6.24, -0.72, 6.73], [-4.99, 2.89, 6.73], [-5.01, 2.88, 10.05], [-6.27, -0.73, 10.05], [-6.26, -0.72, 13.42], [-5.0, 2.89, 13.42], [-5.0, 2.89, 16.66], [-6.26, -0.72, 16.66], [-6.25, -0.71, 19.99], [-5.0, 2.9, 19.99], [-5.01, 2.91, 23.25], [-6.25, -0.7, 23.19], [-2.49, 1.44, 6.73], [-1.23, 0.72, 6.73], [-1.26, 0.71, 10.05], [-2.51, 1.44, 10.05], [-2.5, 1.44, 13.42], [-1.25, 0.72, 13.42], [-1.25, 0.72, 16.66], [-2.5, 1.44, 16.66], [-2.5, 1.46, 19.99], [-1.25, 0.74, 20.0], [-1.25, 0.74, 23.2], [-2.5, 1.46, 23.22], [-3.74, 3.61, 6.73], [-2.49, 2.89, 6.73], [-2.51, 2.88, 10.05], [-3.76, 3.6, 10.05], [-3.75, 3.61, 13.42], [-2.5, 2.89, 13.42], [-2.5, 2.89, 16.66], [-3.75, 3.61, 16.66], [-3.75, -0.71, 19.99], [-2.5, 2.9, 19.99], [-2.49, 2.91, 23.23], [-3.75, -0.7, 23.33], [-11.24, -0.72, 6.73], [-9.99, -1.44, 6.73], [-10.02, -1.45, 10.05], [-0.01, 1.44, 10.05], [0.0, 1.44, 13.42], [-10.01, -1.44, 13.42], [-10.01, -1.44, 16.66], [0.0, 1.44, 16.66], [-11.25, -0.71, 20.0], [-10.0, -1.43, 20.0], [-10.01, -1.42, 23.31], [-11.26, -0.7, 23.24], [-1.23, 3.61, 6.73], [-11.24, 0.72, 6.73], [-0.01, 2.88, 10.05], [-1.26, 3.6, 10.05], [-1.25, 3.61, 13.42], [0.0, 2.89, 13.42], [0.0, 2.89, 16.66], [-1.25, 3.61, 16.66], [-1.25, 3.63, 19.99], [-11.25, 0.74, 20.0], [-0.0, 2.91, 23.25], [-1.25, 3.63, 23.19], [-8.04, 1.12, 37.84], [-8.04, -1.04, 38.07], [-8.04, -1.05, 35.67], [-8.04, 1.12, 35.68], [-8.04, 1.12, 33.4], [-8.04, -1.05, 33.4], [-8.04, -1.05, 31.1], [-8.04, 1.12, 31.16], [-8.04, 1.12, 28.88], [-8.04, -1.05, 28.83], [-8.04, -1.05, 26.68], [-8.04, 1.12, 26.49], [-1.28, 3.29, 37.84], [-1.28, 1.12, 38.07], [-1.28, 1.12, 35.67], [-1.28, 3.29, 35.68], [-1.28, 3.29, 33.4], [-1.28, 1.12, 33.4], [-1.28, 1.12, 31.1], [-1.28, 3.29, 31.16], [-1.29, 3.28, 28.88], [-1.29, 1.12, 28.83], [-1.28, 1.12, 26.69], [-1.28, 3.28, 26.49], [-10.29, -1.04, 37.84], [-10.29, 1.12, 38.07], [-10.29, 1.12, 35.67], [-10.29, -1.05, 35.68], [-10.29, -1.05, 33.4], [-10.29, 1.12, 33.4], [-10.29, 1.12, 31.1], [-10.29, -1.05, 31.16], [-10.29, -1.05, 28.88], [-10.29, 1.12, 28.83], [-10.29, 1.12, 26.68], [-10.29, -1.05, 26.49], [-5.78, -1.04, 37.84], [-5.78, 1.12, 38.07], [-5.79, 1.12, 35.67], [-5.79, -1.05, 35.68], [-5.79, -1.05, 33.4], [-5.79, 1.12, 33.4], [-5.79, 1.12, 31.1], [-5.79, -1.05, 31.16], [-5.79, -1.05, 28.88], [-5.79, 1.12, 28.83], [-5.79, 1.12, 26.69], [-5.78, -1.05, 26.49], [-3.53, 1.12, 37.84], [-3.53, 3.29, 38.07], [-3.53, 3.29, 35.67], [-3.53, 1.12, 35.68], [-3.54, 1.12, 33.4], [-3.54, 3.29, 33.4], [-3.54, 3.29, 31.1], [-3.54, 1.12, 31.16], [-3.54, 1.12, 28.88], [-3.54, 3.29, 28.83], [-3.54, 3.29, 26.68], [-3.54, 1.12, 26.48]], "relaxed_positions_A": [[-9.99, 1.44, 6.73], [-8.74, 0.72, 6.73], [-8.77, 0.71, 10.05], [-10.02, 1.44, 10.05], [-10.01, 1.44, 13.42], [-8.76, 0.72, 13.42], [-8.76, 0.72, 16.66], [-10.01, 1.44, 16.66], [-10.01, 1.42, 20.02], [-8.76, 0.7, 20.02], [-8.76, 0.59, 23.46], [-10.03, 1.31, 23.57], [-7.49, 1.44, 6.73], [-6.24, 0.72, 6.73], [-6.27, 0.71, 10.05], [-7.52, 1.44, 10.05], [-7.51, 1.44, 13.42], [-6.26, 0.72, 13.42], [-6.26, 0.72, 16.66], [-7.51, 1.44, 16.66], [-7.51, 1.42, 20.02], [-6.26, 0.7, 20.02], [-6.27, 0.58, 23.32], [-7.52, 1.3, 23.26], [-8.74, -0.72, 6.73], [-7.49, 2.89, 6.73], [-7.52, 2.88, 10.05], [-8.77, -0.73, 10.05], [-8.76, -0.72, 13.42], [-7.51, -1.44, 13.42], [-7.51, -1.44, 16.66], [-8.76, -0.72, 16.66], [-8.76, -0.75, 20.02], [-7.51, -1.47, 20.02], [-7.51, -1.59, 23.32], [-8.75, -0.86, 23.5], [-4.99, 1.44, 6.73], [-3.74, 0.72, 6.73], [-3.76, 0.71, 10.05], [-5.01, 1.44, 10.05], [-5.0, 1.44, 13.42], [-3.75, 0.72, 13.42], [-3.75, 0.72, 16.66], [-5.0, 1.44, 16.66], [-5.0, 1.42, 20.02], [-3.75, 0.7, 20.02], [-3.76, 0.59, 23.5], [-5.03, 1.31, 23.48], [-6.24, -0.72, 6.73], [-4.99, 2.89, 6.73], [-5.01, 2.88, 10.05], [-6.27, -0.73, 10.05], [-6.26, -0.72, 13.42], [-5.0, 2.89, 13.42], [-5.0, 2.89, 16.66], [-6.26, -0.72, 16.66], [-6.26, -0.75, 20.02], [-5.0, 2.87, 20.02], [-5.02, 2.76, 23.45], [-6.26, -0.86, 23.25], [-2.49, 1.44, 6.73], [-1.23, 0.72, 6.73], [-1.26, 0.71, 10.05], [-2.51, 1.44, 10.05], [-2.5, 1.44, 13.42], [-1.25, 0.72, 13.42], [-1.25, 0.72, 16.66], [-2.5, 1.44, 16.66], [-2.5, 1.42, 20.02], [-1.25, 0.7, 20.02], [-1.26, 0.58, 23.28], [-2.51, 1.31, 23.35], [-3.74, 3.61, 6.73], [-2.49, 2.89, 6.73], [-2.51, 2.88, 10.05], [-3.76, 3.6, 10.05], [-3.75, 3.61, 13.42], [-2.5, 2.89, 13.42], [-2.5, 2.89, 16.66], [-3.75, 3.61, 16.66], [-3.75, -0.75, 20.02], [-2.5, 2.87, 20.02], [-2.5, 2.75, 23.38], [-3.75, -0.86, 23.56], [-11.24, -0.72, 6.73], [-9.99, -1.44, 6.73], [-10.02, -1.45, 10.05], [-0.01, 1.44, 10.05], [0.0, 1.44, 13.42], [-10.01, -1.44, 13.42], [-10.01, -1.44, 16.66], [0.0, 1.44, 16.66], [-11.26, -0.75, 20.02], [-10.01, -1.47, 20.02], [-10.02, -1.57, 23.5], [-11.27, -0.86, 23.34], [-1.23, 3.61, 6.73], [-11.24, 0.72, 6.73], [-0.01, 2.88, 10.05], [-1.26, 3.6, 10.05], [-1.25, 3.61, 13.42], [0.0, 2.89, 13.42], [0.0, 2.89, 16.66], [-1.25, 3.61, 16.66], [-1.25, 3.59, 20.02], [-11.26, 0.7, 20.02], [-0.02, 2.75, 23.38], [-1.26, 3.47, 23.23], [-8.03, 1.23, 37.6], [-8.03, -0.94, 37.83], [-8.04, -0.94, 35.43], [-8.03, 1.23, 35.44], [-8.04, 1.23, 33.16], [-8.04, -0.94, 33.16], [-8.03, -0.94, 30.86], [-8.04, 1.23, 30.89], [-8.04, 1.23, 28.58], [-8.04, -0.94, 28.58], [-8.05, -0.93, 26.38], [-8.04, 1.24, 26.27], [-1.28, 3.39, 37.6], [-1.28, 1.23, 37.83], [-1.28, 1.23, 35.43], [-1.28, 3.39, 35.44], [-1.28, 3.39, 33.16], [-1.28, 1.23, 33.16], [-1.28, 1.23, 30.86], [-1.28, 3.39, 30.89], [-1.28, 3.4, 28.57], [-1.28, 1.23, 28.58], [-1.28, 1.24, 26.41], [-1.28, 3.41, 26.26], [-10.29, -0.94, 37.6], [-10.29, 1.23, 37.83], [-10.29, 1.23, 35.43], [-10.29, -0.94, 35.44], [-10.29, -0.94, 33.16], [-10.29, 1.23, 33.16], [-10.29, 1.23, 30.87], [-10.29, -0.94, 30.9], [-10.29, -0.94, 28.61], [-10.29, 1.23, 28.59], [-10.29, 1.24, 26.37], [-10.29, -0.93, 26.29], [-5.78, -0.94, 37.6], [-5.78, 1.23, 37.83], [-5.78, 1.23, 35.43], [-5.78, -0.94, 35.44], [-5.78, -0.94, 33.16], [-5.78, 1.23, 33.16], [-5.79, 1.23, 30.86], [-5.78, -0.94, 30.89], [-5.79, -0.94, 28.58], [-5.78, 1.23, 28.58], [-5.77, 1.24, 26.39], [-5.78, -0.93, 26.27], [-3.53, 1.23, 37.6], [-3.53, 3.39, 37.83], [-3.53, 3.39, 35.43], [-3.53, 1.23, 35.44], [-3.53, 1.23, 33.16], [-3.53, 3.39, 33.16], [-3.53, 3.39, 30.87], [-3.54, 1.23, 30.9], [-3.53, 1.23, 28.61], [-3.54, 3.4, 28.59], [-3.54, 3.4, 26.38], [-3.53, 1.24, 26.29]], "largest_force_eV_per_A": 0.042}, "run_times": ["structure search with the learned potential PET-MAD and D3 (168 atoms): 621 s on 16 vCPUs (AMD EPYC).", "r²SCAN+rVV10 potentials and edges of a bulk crystal in our DFT code (4 atoms): 3 s on 16 vCPUs (AMD EPYC).", "HSE06 band edges of a bulk crystal in our DFT code (4 atoms): 4 s on 16 vCPUs (AMD EPYC).", "r²SCAN+rVV10 relaxation of a slab in our DFT code, 2 runs (108 to 168 atoms): 77 to 882 s each on 16 vCPUs (Intel Xeon).", "r²SCAN+rVV10 single point of a slab in our DFT code, 2 runs (108 to 168 atoms): 92 to 501 s each on 16 vCPUs (Intel Xeon).", "r²SCAN+rVV10 relaxation of a slab in our DFT code (60 atoms): 599 s on 16 vCPUs (Intel Xeon).", "r²SCAN+rVV10 single point of a slab in our DFT code (60 atoms): 502 s on 16 vCPUs (Intel Xeon)."]}